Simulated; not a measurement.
{"formula": "Mg2Ni2Al", "space_group": "Immm", "property": "Bader charges", "method": {"name": "r²SCAN, with Bader's analysis of the density", "program": "our DFT code", "known_error": "In our tests on over 100 crystals, our DFT code's and VASP's mean charges of an element differed by 0.01 e in the median, and by about 0.3 e at most, in perchlorates, where our DFT code's match a calculation with all the electrons."}, "notes": ["A Bader charge is not an oxidation state: in a salt it's usually smaller, and in an alloy it also counts how the atoms share the space.", "Our own script averages the atoms' charges, and gives any maximum of the density on a bond between two like atoms of a non-metal or metalloid to those atoms.", "Electrons between the atoms, as in an electride, count as an atom's unless the density has a maximum there."], "structure": {"cell": {"a": 3.836, "b": 5.108, "c": 7.711}, "sites": [["Mg", "4i", 0, 0, 0.3017], ["Ni", "4g", 0, 0.2662, 0], ["Al", "2b", 0, 0.5, 0.5]], "relaxed_in": "r²SCAN", "starting_structure": "a guess, made by putting other elements into a known structure and scaling its cell"}, "values": {"mean_charges_e": {"Mg": 1.56, "Ni": -2.16, "Al": 1.21}, "mean_basin_volumes_Å3": {"Mg": 6.1, "Ni": 25.9, "Al": 11.5}}, "ground_state": {"method": "r²SCAN", "program": "our DFT code", "energy_above_hull_meV_per_atom": 90, "magnetic_order": "none"}, "run_times": {"this_property": ["Our DFT code, r²SCAN single point with Bader charges (5 atoms, 1,200 k-points): 17 s on 4 vCPUs (AMD EPYC)."]}}